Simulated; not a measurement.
{"property": "segregation of a dopant, solute or vacancy to a planar fault", "host": "SiC", "host_structure": "4H", "fault": "quadruple Shockley stacking fault (4,4) on (0 0 0 1)", "guest": "interstitial Cu, at a charge of +1", "series": ["Interstitials at the quadruple Shockley stacking fault (4,4) on (0 0 0 1) in 4H-SiC"], "definition": "A segregation energy is that of the cell with the guest at a site, less that with it at the reference, 12.3 Å from the fault's middle. A negative one means that the fault binds the guest. The fault's numbers are Zhdanov's, counted towards the Si face. The cell has a uniform background of opposite charge, and no free carriers. The record is for this charge alone, which needn't be the stable one. The fault is polar: in r²SCAN an electron's potential energy steps by −0.251 eV across it, as the height rises towards the cation face. So a positive guest lies 0.251 eV higher anywhere above the fault, until free carriers screen the step. Its energies are shifted to count from the crystal on the other side, with the repeated cell's own field taken out. Every method takes r²SCAN's step, so they agree more than they otherwise would. ", "method": "r²SCAN in VASP 6.6.1, with plane waves and PAW, in a fixed periodic cell of 288 sites, in which the faults lie 30 Å apart and the guest 10.7 Å from its images. The learned potential PET-MAD, which knows no charge, relaxed 37 starts, in the empty spheres and bonds near the fault and far from it. r²SCAN relaxed every atom from 29 starts, among them the potential's lowest forms, shaken and without symmetry. It took the PAW files C, Si and Cu, and our own optimiser moved the atoms. Any Bader charges are critic2's, on VASP's grid, and any moments are within the PAW spheres. The plane waves had a cutoff of 500 eV, with Gaussian smearing of 0.01 eV, and energies are taken to zero width. The k-mesh was 2×2×1, shifted off Γ. Each final structure was run with and without spin, unless it had closed shells and a gap of over 0.4 eV, and the lower state kept. HSE06 and PBEsol repeated the main sites as single points on r²SCAN's structures, at 500 and 500 eV. The structures were scaled by 1.001 for PBEsol, which brings the pure host to that functional's own volume. HSE06 began from r²SCAN's spin, at the one k-point (¼, ¼, ¼) and with a coarser grid for the orbitals, and its energies add r²SCAN's change from those to its own mesh and grid. There is no spin–orbit coupling, and no vibration or temperature. Neighbours are listed out to 2.30 Å, or to 1.22 times the nearest one's distance if that is more. The clean fault's and the perfect crystal's values are from smaller cells, with their own meshes and cutoffs. VASP's warning BRMIX is harmless where it comes from starting a charged cell with neutral atoms' densities.", "known_errors": "No segregation energy has been checked against a measurement. Wider or longer cells moved ten guests' energies by 0.003 eV (3%) on average, and at most by 0.019. A search with about three times the starts, and harder shakes, changed one of 32 cases drawn at random by over 0.01 eV: an interstitial H, by 0.08. None of those guests had a lone pair. Any checks and tests that are quoted were made in another program, our DFT code, on like cells. On 33 cases in semiconductors, the two programs' segregation energies differed on average by 0.005 eV (2%) in r²SCAN and 0.004 (2%) in HSE06, and at most by 0.04 of 1.5 eV.", "doubts": ["Some of these results are doubtful; see the notes after them."], "segregation_energy_on_the_lowest_site_found_near_the_fault's_middle_eV": {"r2SCAN": 0.05, "HSE06": 0.051, "PBEsol": 0.046}, "agreement": "The methods agree on the sign. They span 0.005, or 10% of their mean size.", "sites": [{"height_ang": 0.35, "segregation_energy_eV": {"r2SCAN": 0.451}, "r2SCAN": {"neighbours_ang": "3 C at 1.953, 3 Si at 2.285, 3 Si at 2.303", "bader_charge_e": 0.3, "gap_on_a_mesh_that_misses_the_band_edges_eV": 2.14}}, {"height_ang": -2.22, "segregation_energy_eV": {"r2SCAN": 0.104, "HSE06": 0.108, "PBEsol": 0.102}, "r2SCAN": {"neighbours_ang": "2 C at 1.965, 2 C at 1.968, 3 Si at 2.294, 3 Si at 2.308", "bader_charge_e": 0.3, "gap_on_a_mesh_that_misses_the_band_edges_eV": 2.23}}, {"height_ang": 2.25, "segregation_energy_eV": {"r2SCAN": 1.76}, "r2SCAN": {"neighbours_ang": "1 Si at 2.063, 3 Si at 2.090, 3 C at 2.190, 3 C at 2.241", "bader_charge_e": 0.2, "gap_on_a_mesh_that_misses_the_band_edges_eV": 2.15}}, {"height_ang": -2.81, "segregation_energy_eV": {"r2SCAN": 1.697}, "r2SCAN": {"neighbours_ang": "1 Si at 2.076, 3 Si at 2.086, 3 C at 2.199, 3 C at 2.231", "bader_charge_e": 0.2, "gap_on_a_mesh_that_misses_the_band_edges_eV": 2.14}}, {"height_ang": 2.84, "segregation_energy_eV": {"r2SCAN": 0.133}, "r2SCAN": {"neighbours_ang": "3 C at 1.962, 1 C at 1.976, 3 Si at 2.294, 3 Si at 2.305", "bader_charge_e": 0.3, "gap_on_a_mesh_that_misses_the_band_edges_eV": 2.18}}, {"height_ang": -4.73, "segregation_energy_eV": {"r2SCAN": 0.05, "HSE06": 0.051, "PBEsol": 0.046}, "r2SCAN": {"neighbours_ang": "4 C at 1.966, 3 Si at 2.295, 3 Si at 2.305", "bader_charge_e": 0.3, "gap_on_a_mesh_that_misses_the_band_edges_eV": 2.26}}, {"height_ang": 4.74, "segregation_energy_eV": {"r2SCAN": 1.778}, "r2SCAN": {"neighbours_ang": "1 Si at 2.072, 3 Si at 2.087, 3 C at 2.199, 3 C at 2.232", "bader_charge_e": 0.2, "gap_on_a_mesh_that_misses_the_band_edges_eV": 2.06}}, {"height_ang": -12.26, "role": "the reference", "stands_at_eV": 0.0, "r2SCAN": {"neighbours_ang": "3 C at 1.963, 1 C at 1.973, 3 Si at 2.298, 3 Si at 2.303", "bader_charge_e": 0.3, "gap_on_a_mesh_that_misses_the_band_edges_eV": 2.48}}, {"height_ang": 12.31, "segregation_energy_eV": {"r2SCAN": 1.863}, "r2SCAN": {"neighbours_ang": "1 Si at 2.066, 3 Si at 2.090, 3 C at 2.190, 3 C at 2.240", "bader_charge_e": 0.2, "gap_on_a_mesh_that_misses_the_band_edges_eV": 2.36}}, {"height_ang": -12.85, "segregation_energy_eV": {"r2SCAN": 1.612}, "r2SCAN": {"neighbours_ang": "1 Si at 2.066, 3 Si at 2.090, 2 C at 2.188, 1 C at 2.192, 2 C at 2.239, 1 C at 2.243", "bader_charge_e": 0.2, "gap_on_a_mesh_that_misses_the_band_edges_eV": 2.5}}, {"height_ang": 12.9, "segregation_energy_eV": {"r2SCAN": 0.252}, "r2SCAN": {"neighbours_ang": "3 C at 1.963, 1 C at 1.973, 4 Si at 2.299, 2 Si at 2.303", "bader_charge_e": 0.3, "gap_on_a_mesh_that_misses_the_band_edges_eV": 2.4}}, {"height_ang": -14.76, "segregation_energy_eV": {"r2SCAN": 0.319}, "r2SCAN": {"neighbours_ang": "3 C at 1.956, 3 Si at 2.290, 3 Si at 2.297", "bader_charge_e": 0.3, "gap_on_a_mesh_that_misses_the_band_edges_eV": 2.44}}], "clean_fault_r2SCAN": {"energy_mJ_per_m2": -4.2, "expansion_along_the_normal_ang": -0.015, "volume_for_each_site_ang3": 10.31}, "perfect_crystal_r2SCAN": {"space_group": "P6_3mc (186)", "unstrained_cell_to_which_the_indices_refer": {"a_ang": 3.076, "b_ang": 3.076, "c_ang": 10.071, "alpha": 90.0, "beta": 90.0, "gamma": 120.0}, "bulk_modulus_at_fixed_shape_and_sites_GPa": 228, "unstrained_gap_on_its_own_denser_mesh_eV": 2.61}, "structures_r2SCAN": {"about": "The atoms are those nearest the guest, in Å from it, with z along the fault's normal.", "cell_ang": [[9.228, -5.328, 0.0], [0.0, 10.655, 0.0], [0.0, 0.0, 30.199]], "at_a_height_of_-4.73_ang": ["Cu 0.000 0.000 0.000", "C -0.002 0.000 -1.965", "C 1.600 0.925 0.671", "C -0.002 -1.849 0.671", "C -1.603 0.924 0.671", "Si 1.621 0.937 -1.325", "Si -0.002 -1.874 -1.325", "Si -1.624 0.937 -1.325", "Si 1.619 -0.936 1.345", "Si -0.002 1.872 1.345", "Si -1.622 -0.936 1.344"], "at_the_reference": ["Cu 0.000 0.000 0.000", "C 0.000 1.852 0.649", "C -1.604 -0.926 0.648", "C 1.604 -0.927 0.649", "C 0.000 0.000 -1.973", "Si 1.622 0.936 1.331", "Si -1.622 0.936 1.331", "Si 0.000 -1.873 1.331", "Si 0.000 1.871 -1.343", "Si -1.620 -0.935 -1.343", "Si 1.620 -0.936 -1.343"]}, "notes_on_the_results": {"doubts": ["The lowest is the outermost on the polar step's low side, so its energy is probably a part of that step, and would fall towards zero farther out."]}, "run_times": ["r²SCAN relaxation of the perfect crystal, in VASP (8 atoms): 614 s on 16 vCPUs (AMD EPYC).", "r²SCAN relaxation of a fault, with single points of it and of the perfect crystal, in VASP, 2 runs (24 to 48 atoms): 314 to 863 s each on 32 vCPUs (AMD EPYC).", "a search of a guest's sites and forms on the learned potential PET-MAD (288 atoms): 273 s on 16 vCPUs (Intel Xeon).", "r²SCAN runs of the wide cell without a guest, in VASP, 2 runs (288 atoms): 939 to 7,071 s each on 32 vCPUs (AMD EPYC).", "r²SCAN relaxation and single point of a guest at one site, in VASP, 29 runs (289 atoms): 4,731 to 12,127 s each on 32 vCPUs (AMD EPYC, Intel Xeon).", "HSE06 single points on r²SCAN's structures, in VASP, 3 runs (289 atoms): 3,293 to 4,746 s each on 32 vCPUs (AMD EPYC).", "PBEsol search for the perfect crystal's volume, in VASP (8 atoms): 41 s on 16 vCPUs (AMD EPYC).", "PBEsol single points on r²SCAN's structures, in VASP, 3 runs (289 atoms): 627 to 835 s each on 32 vCPUs (AMD EPYC, Intel Xeon)."]}